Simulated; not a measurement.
{"reaction": "HfI4 + cyclo[OSiH2OSiH2OSiH2] → Hf(OSiH2OSiH2OSiH2I)I3", "site": "cyclo[OSiH2OSiH2OSiH2] stands for a siloxane ring of three Si. The surface is silica.", "what": "Exchange, which opens the ring. It breaks Hf–I and Si–O, and makes Hf–O and Si–I.", "about": "In area-selective deposition, unwanted growth often starts at a few sites or flaws of the surface that should stay bare. This is one first reaction at such a site, of a precursor, a fragment of one, an inhibitor, a co-reactant or a by-product. The second reactant is a small molecule that stands for one site of a surface, and its other groups only cap the bonds that would go on into the solid. It's free in the gas, so it lacks the solid's stiffness, crowding and neighbouring sites, and a cap that bends round and binds can set a value or a trend. Each molecule is taken as a monomer, though some dimerise, as many of Al's do. The entropies and rates are those of two free molecules, so they don't give a chance of sticking to a surface. The reaction was listed by rule, so the same pair may react faster in another way, and its molecules may never have been made. A complex may be held by a cap, and needn't be the lowest. Formulas show which atoms were joined at the start, and no multiple bonds.", "method": {"program": "PySCF 2.15.1, in Gaussian basis sets with density fitting. Elements beyond Kr have scalar-relativistic core potentials, and lighter ones no relativity.", "search": "The learned potential OrbMol-v2 searched each molecule's shapes, conformers and spins. It sought the path from random guesses with the bonds half made, and by drawing the free molecules together, and followed each saddle down on both sides. Isomers of one complex are taken to interconvert freely.", "structures": "The lowest few forms of each molecule and the lowest path's saddles were relaxed in ωB97X-D3(BJ), in def2-TZVP with def2-SVP on C and H. So were that path's intermediates, and the reactants' complex and the deepest one where the potential binds them by over 34 kJ/mol, in one whole spin. That functional also gave the harmonic vibrations (by finite differences), the dipoles, the Mayer bond orders and the Hirshfeld charges, whose free atoms are spherical, spin-restricted Hartree–Fock ones.", "energies": "Single points on those structures in def2-TZVPD, with no counterpoise correction. ωB97M-V is the main method, and each molecule has the spin that is lowest in it. Open shells are unrestricted, and so is a singlet saddle, pair's complex or molecule with a partly filled d shell, where ωB97X-D3(BJ) finds that lower. Those states were tested for stability only in that functional, from which the others start. The d⁰ molecules of Cr, Ru and Os were tested too, unless a doubt says otherwise, but are taken as open shells only where all four functionals prefer that by 8 kJ/mol or more, since exact exchange favours it. Other singlet molecules are restricted and untested. r²SCAN has no exact exchange, and usually puts barriers too low. Spin–orbit coupling is left out, but for the levels of free O, OH and halogen atoms, which are from separate first-order PBE0 runs in our DFT code.", "thermal_terms": "Ideal gases at 1 bar, of rigid rotors with unscaled harmonic vibrations, each in one conformer. The entropy of modes under about 100 cm⁻¹ is damped by Grimme's formula. All the methods share these terms.", "rates": "Transition-state theory from the free reactants over each saddle, with Eckart's tunnelling. That is in series with their meeting, as hard spheres 5 Å across, and with the products' parting, by detailed balance with such a meeting (or for a single product, with its falling apart at kT/h). They're forward rates, in the limit of high pressure, with any complex in a steady state. An error of 10 kJ/mol changes one eightfold at 300 °C. The shared entropies' error can be tenfold too, and isn't in the spread."}, "known_errors": ["Against measurements on small molecules, ωB97M-V missed three of our five marks. Its reaction enthalpies are off by 7 kJ/mol on average (8%) in 27 cases with no transition metal, which passed, and by 20 (24%) in 14 with one, which missed. Its 16 rates of abstraction are off threefold on average, which passed. Its 12 other rates are off twentyfold, and their changes between like cases by 106%, which missed. The worst are its only two of transition metals: Ti(NMe2)4 with NH3 is ten million times too slow, for no known reason, and Fe(CO)4 with H2, which changes spin, 20,000 times too fast. Its 20 activation energies are off by 7 kJ/mol (42%), which missed. In that order CCSD(T), which lacks that Ti case, is off by 6%, 16%, elevenfold, eightfold and 21%. Four more cases have no calculated rate. Nearly all the rates are of silanes and germanes, and none is of Mo, W, Ru, Rh or Ir, nor of an exchange between centres, a silylation, an addition to an oxo or a transfer of O.", "In 47 random cases with a rate, most of them small, a separate search from other random starts gave one over ten times higher in 1 (2%), by 300,000 times, and over ten times lower in 2.", "DFT refines only the potential's lowest saddle for a stage, unless that fails. ", "No site's model was checked against a measurement on a surface. So a small difference between two sites may be chance."], "molecules": {"HfI4": {"spin": "singlet", "reacting_bonds": ["Hf–I 2.64 Å, order 1.26"], "charges_e": ["Hf +0.39"], "dipole_D": 0.0, "symmetry_number": 12}, "cyclo[OSiH2OSiH2OSiH2]": {"spin": "singlet", "reacting_bonds": ["Si–O 1.64 Å, order 1.11"], "charges_e": ["Si +0.51"], "dipole_D": 0.0, "symmetry_number": 6}, "Hf(OSiH2OSiH2OSiH2I)I3": {"spin": "singlet", "reacting_bonds": ["Hf–O 1.91 Å, order 1.09", "Si–I 2.46 Å, order 1.00"], "charges_e": ["Hf +0.48", "Si +0.40"], "dipole_D": 4.52, "symmetry_number": 1}}, "the_parted_bond_in_the_product": "Hf–I 3.12 Å, order 0.34", "reaction_enthalpy_at_298_K_kJ_mol": {"ωB97M-V": -25.2, "PW6B95-D3(BJ)": -26.5, "PBE0-D3(BJ)": -26.8, "r²SCAN-D4": -12.8, "range": "14.0 kJ/mol, 61% of their mean size", "signs": "agree"}, "of_which_zero_point_kJ_mol": 0.2, "reaction_entropy_at_298_K_J_mol_K": -147.8, "ωB97M-V_reaction_free_energy_at_1_bar_kJ_mol": {"100 °C": 31.0, "200 °C": 47.0, "300 °C": 62.9, "400 °C": 78.7}, "paths": [{"whole_spin": "singlet", "tries": 128, "path": "The lowest found. A lower one may exist.", "stages": [{"saddle_between": "the reactants' complex and the product, by descents in DFT", "imaginary_mode_cm-1": "80i", "enthalpy_over_the_free_reactants_at_298_K_kJ_mol": {"ωB97M-V": 53.4, "PW6B95-D3(BJ)": 45.7, "PBE0-D3(BJ)": 48.4, "r²SCAN-D4": 63.8, "range": "18.1 kJ/mol, 34% of their mean size", "signs": "agree"}, "of_which_zero_point_kJ_mol": 2.1, "entropy_at_298_K_J_mol_K": -173.7, "parting": ["Hf–I 2.79 Å, order 0.69", "Si–O 1.94 Å, order 0.57"], "forming": ["Hf–O 2.12 Å, order 0.55", "Si–I 2.67 Å, order 0.69"], "charge_on_the_first_reactants_atoms_e": 0.13, "structure_Å": "Hf 0.00 0.00 0.00; I -1.38 -1.83 1.59; I -0.94 0.68 -2.40; I 1.88 1.60 1.01; I 1.56 -2.07 -0.72; O -1.54 1.06 1.00; Si -2.65 0.36 2.42; H -3.31 -0.59 3.35; H -3.81 0.90 1.65; O -1.93 1.34 3.53; Si -1.46 2.91 3.52; H -0.01 2.98 3.81; H -2.25 3.68 4.49; O -1.77 3.49 2.01; Si -1.82 2.68 0.60; H -0.74 3.13 -0.29; H -3.15 2.79 -0.02"}], "lowest_complexes_found": [{"what": "the reactants' complex", "enthalpy_over_the_free_reactants_at_298_K_kJ_mol": {"ωB97M-V": -35.9, "PW6B95-D3(BJ)": -40.6, "PBE0-D3(BJ)": -33.4, "r²SCAN-D4": -17.9, "range": "22.7 kJ/mol, 71% of their mean size", "signs": "agree"}, "entropy_at_298_K_J_mol_K": -160.0, "parting": ["Hf–I 2.69 Å, order 1.10", "Si–O 1.70 Å, order 0.86"], "forming": ["Hf–O 2.32 Å, order 0.29", "Si–I 3.45 Å, order 0.08"], "charge_on_the_first_reactants_atoms_e": -0.04}]}], "rates": {"°C": [100, 200, 300, 400], "log10_rate_constant_cm3_per_molecule_and_s": {"ωB97M-V": [-23.0, -21.2, -20.1, -19.2], "PW6B95-D3(BJ)": [-21.9, -20.4, -19.4, -18.6], "PBE0-D3(BJ)": [-22.3, -20.7, -19.6, -18.8], "r²SCAN-D4": [-24.5, -22.4, -21.0, -20.0], "range": [2.6, 2.0, 1.6, 1.4]}, "ωB97M-V_log10_chance_per_collision": [-13.3, -11.6, -10.5, -9.6], "ωB97M-V_limited_at_300_°C_by": "a saddle", "ωB97M-V_tunnelling_factor_at_the_highest_saddle": [1.0, 1.0, 1.0, 1.0]}, "doubts": ["Some of these results are doubtful; see the notes after them."], "notes_on_the_results": {"doubts": ["In the product the new group has bent back and binds the metal again (Hf–I 3.12 Å, order 0.34), which lowers its enthalpy and entropy. A surface may not allow that, unless it's by a neighbouring group of the site itself.", "In the product the parted bond is only 0.48 Å longer than it was, so some of it remains, as a bridge or as in a σ complex."]}, "run_times": ["search over shapes, conformers and spins, with the learned potential OrbMol-v2, 3 runs (5 to 17 atoms): 14 to 136 s each on 4 vCPUs (AMD EPYC, Intel Xeon).", "ωB97X-D3(BJ) relaxations and vibrations, and single points in four functionals, in PySCF, 2 runs (5 to 12 atoms): 308 to 376 s each on 8 vCPUs (AMD EPYC).", "ωB97X-D3(BJ) relaxations and vibrations, and single points in four functionals, in PySCF (17 atoms): 4,215 s on 32 vCPUs (Intel Xeon).", "search for a reaction's path, with the learned potential OrbMol-v2, 2 runs (17 atoms): 437 to 680 s each on 16 vCPUs (AMD EPYC).", "ωB97X-D3(BJ) saddle search and vibrations, and single points in four functionals, in PySCF (17 atoms): 9,194 s on 32 vCPUs (AMD EPYC).", "ωB97X-D3(BJ) relaxation of a complex, its vibrations, and single points in four functionals, in PySCF (17 atoms): 3,119 s on 32 vCPUs (AMD EPYC)."]}